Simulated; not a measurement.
{"material": "LiRhIn2", "structure_type": "space group Fm-3m", "space_group": "Fm-3m (225)", "method": "Plane-wave PAW DFT, on a perfect, fully ordered crystal. r²SCAN, PBEsol and RPBE each relaxed it at 0 K within its space group, and searched its primitive cell for a lower electronic or magnetic state. Each keeps its own lattice. The main method is r²SCAN, whose lattice and moments any further method takes, with no such search. Spin–orbit coupling is left out unless it's named. The values are thermal means at 295 K over the interpolated bands' Fermi surface, of both spins. ρλ is the resistivity times the mean free path if every state has the same path, and at equal specularity and reflection a lower one usually means that walls and grain boundaries cost less. Its mean is that of the mean conductivity. The ballistic conductance is per area of the named plane. Sheets are counted in the double-zone scheme where the space group sticks bands together. A separate HSE06 run did search for a lower state, and the doubts give its result. These values have no lab check of their own.", "conventional_cell_by_method": {"r²SCAN": {"a_A": 6.4648}, "PBEsol": {"a_A": 6.4255}, "RPBE": {"a_A": 6.592}}, "primitive_cell_in_r²SCAN": {"vectors_A": [[0.0, 3.2324, 3.2324], [3.2324, 0.0, 3.2324], [3.2324, 3.2324, 0.0]], "fractional_sites": [["Li", 0.0, 0.0, 0.0], ["Rh", 0.5, 0.5, 0.5], ["In", 0.25, 0.25, 0.25], ["In", 0.75, 0.75, 0.75]]}, "by_method": {"r²SCAN": {"rho_lambda_1e-16_ohm_m2": 9.47, "ballistic_conductance_1e15_S_m2": {"(001)": 0.804, "(110)": 0.77, "(111)": 0.802, "mean over all planes": 0.792}, "area_of_both_spins_per_A2": 32.3, "mean_speed_1e5_m_s": 9.88, "states_per_eV_and_atom": 0.35}, "PBEsol": {"rho_lambda_1e-16_ohm_m2": 9.36, "ballistic_conductance_1e15_S_m2": {"(001)": 0.815, "(110)": 0.779, "(111)": 0.811, "mean over all planes": 0.801}, "area_of_both_spins_per_A2": 32.6, "mean_speed_1e5_m_s": 9.43, "states_per_eV_and_atom": 0.365}, "RPBE": {"rho_lambda_1e-16_ohm_m2": 9.78, "ballistic_conductance_1e15_S_m2": {"(001)": 0.784, "(110)": 0.744, "(111)": 0.776, "mean over all planes": 0.767}, "area_of_both_spins_per_A2": 31.3, "mean_speed_1e5_m_s": 8.97, "states_per_eV_and_atom": 0.397}, "r²SCAN with spin–orbit coupling": {"rho_lambda_1e-16_ohm_m2": 9.59, "ballistic_conductance_1e15_S_m2": {"(001)": 0.792, "(110)": 0.762, "(111)": 0.795, "mean over all planes": 0.782}, "area_of_both_spins_per_A2": 31.9, "mean_speed_1e5_m_s": 9.72, "states_per_eV_and_atom": 0.352}, "LAK": {"rho_lambda_1e-16_ohm_m2": 9.5, "ballistic_conductance_1e15_S_m2": {"(001)": 0.796, "(110)": 0.771, "(111)": 0.801, "mean over all planes": 0.789}, "area_of_both_spins_per_A2": 32.2, "mean_speed_1e5_m_s": 10.0, "states_per_eV_and_atom": 0.344}, "TASK": {"rho_lambda_1e-16_ohm_m2": 9.46, "ballistic_conductance_1e15_S_m2": {"(001)": 0.808, "(110)": 0.77, "(111)": 0.803, "mean over all planes": 0.793}, "area_of_both_spins_per_A2": 32.3, "mean_speed_1e5_m_s": 10.7, "states_per_eV_and_atom": 0.325}, "HSE06": {"rho_lambda_1e-16_ohm_m2": 9.44, "ballistic_conductance_1e15_S_m2": {"(001)": 0.803, "(110)": 0.773, "(111)": 0.807, "mean over all planes": 0.794}, "area_of_both_spins_per_A2": 32.4, "mean_speed_1e5_m_s": 11.4, "states_per_eV_and_atom": 0.302}}, "mean_rho_lambda": {"range_across_methods_as_percent_of_their_mean": 4.4, "over_copper's_in_the_same_functional": {"r²SCAN": 1.44, "PBEsol": 1.44, "RPBE": 1.41, "r²SCAN with spin–orbit coupling": 1.46, "LAK": 1.44, "TASK": 1.44, "HSE06": 1.43}}, "sheets_in_r²SCAN_at_0_K_with_at_least_1_percent_of_the_area": [{"copies": 1, "form": "open", "percent_of_the_area": 43.0, "mean_speed_1e5_m_s": 8.3}, {"copies": 1, "form": "open", "percent_of_the_area": 41.0, "mean_speed_1e5_m_s": 10.7}, {"copies": 1, "form": "closed, around holes", "percent_of_the_area": 16.0, "mean_speed_1e5_m_s": 11.8}], "percent_of_the_projected_states_within_0.1_eV_of_the_Fermi_level_in_r²SCAN": {"Li s": 1, "Li p": 1, "Rh s": 2, "Rh p": 2, "Rh d": 39, "In s": 6, "In p": 49, "In d": 1}, "notes_on_the_results": {"doubts": ["In HSE06 the program warned of a possible lower state, with a gap or unpaired spins, though true metals can get that warning too. A search of the primitive cell found none."]}, "run_times": ["r²SCAN relaxation of the crystal, with a search for lower electronic states, in the DFT code (4 atoms): 35 s on 32 vCPUs (Intel Xeon).", "PBEsol relaxation of the crystal, with a search for lower electronic states, in the DFT code (4 atoms): 31 s on 32 vCPUs (Intel Xeon).", "RPBE relaxation of the crystal, with a search for lower electronic states, in the DFT code (4 atoms): 32 s on 32 vCPUs (Intel Xeon).", "r²SCAN Fermi surface, in the DFT code (4 atoms): 8 s on 16 vCPUs (AMD EPYC).", "PBEsol Fermi surface, in the DFT code (4 atoms): 5 s on 16 vCPUs (Intel Xeon 6975P-C).", "RPBE Fermi surface, in the DFT code (4 atoms): 11 s on 16 vCPUs (AMD EPYC).", "r²SCAN with spin–orbit coupling Fermi surface, in the DFT code (4 atoms): 15 s on 16 vCPUs (Intel Xeon 6975P-C).", "LAK Fermi surface, in the DFT code (4 atoms): 14 s on 16 vCPUs (AMD EPYC).", "TASK Fermi surface, in the DFT code (4 atoms): 6 s on 16 vCPUs (AMD EPYC 9R45).", "HSE06 Fermi surface, in the DFT code (4 atoms): 60 s on 16 vCPUs (Intel Xeon).", "HSE06 Fermi surface after a search for lower electronic states, in the DFT code (4 atoms): 96 s on 16 vCPUs (Intel Xeon 6975P-C)."]}